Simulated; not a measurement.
{"material": "amorphous Si₇₁Ta₁₉Ti₁₀ oxynitride with 39% N", "family": "silicate, aluminate and oxynitride glasses", "design": {"Al": 0, "Mg": 0, "Sr": 0, "La": 0, "Y": 0, "Sc": 0, "Ta": 19, "Ti": 10, "nitrogen": 39}, "nominal_atomic_percent": {"Si": 25.79, "Ta": 6.9, "Ti": 3.63, "O": 38.84, "N": 24.83}, "method": "One small cell of this glass, which a learned potential quenched from the melt. r²SCAN in the DFT code relaxed the atoms without spin, in a cell whose volume the potential had set, and HSE06 was run on the result. A gap lies between a cell's highest filled and lowest empty levels at Γ, so tail and defect states count. The formation energy is from the elements' crystals and O₂ and N₂ molecules, with no correction. The quench is many orders of magnitude faster than any real melt's, and the glass has no hydrogen or pores, so a deposited film may be denser or lighter. This composition may crystallise, unmix or lose nitrogen when it is really melted.", "check_against_measurements": "None of these values has been checked against measurements.", "atoms_in_the_cell": {"N": 20, "O": 31, "Si": 20, "Ta": 6, "Ti": 3}, "shows_crystalline_order": false, "formation_energy_ev_per_atom": -2.123, "r2scan_gap_ev": 2.7, "hse06_gap_ev": 3.693, "relaxation": {"converged": true, "steps": 8, "energy_change_ev": -0.284, "largest_force_left_ev_per_angstrom": 0.032}, "structure_from_the_learned_potential": {"cubic_cell_side_angstrom": 10.252, "positions_angstrom": {"N": [[9.62, 5.032, 0.955], [9.152, 5.746, 8.27], [2.471, 8.647, 8.652], [4.052, 0.231, 8.084], [4.556, 6.956, 4.104], [1.593, 4.1, 9.906], [1.97, 1.912, 3.179], [9.443, 3.262, 3.33], [7.695, 0.112, 1.96], [3.376, 10.03, 4.014], [4.599, 4.723, 6.287], [5.1, 1.71, 2.055], [3.617, 6.962, 0.741], [5.105, 4.95, 1.328], [6.86, 4.039, 4.027], [5.953, 6.402, 9.213], [7.82, 9.561, 4.794], [0.056, 2.386, 1.187], [2.416, 9.692, 1.058], [1.143, 1.206, 9.058]], "O": [[2.816, 1.885, 0.517], [9.837, 3.056, 7.932], [5.046, 2.711, 7.741], [2.676, 7.811, 2.975], [6.272, 8.958, 10.022], [4.417, 4.417, 3.622], [6.145, 1.263, 9.592], [6.647, 6.053, 6.525], [4.73, 9.31, 1.837], [9.176, 8.289, 3.236], [9.053, 0.385, 7.044], [8.276, 7.289, 0.082], [0.747, 6.707, 10.129], [7.345, 3.823, 8.003], [1.932, 5.291, 2.176], [7.955, 1.932, 5.246], [1.828, 0.051, 6.541], [6.459, 0.572, 6.937], [0.089, 8.024, 7.976], [2.537, 3.454, 7.46], [1.951, 6.023, 7.969], [4.044, 4.94, 9.07], [7.203, 6.795, 4.118], [9.978, 0.553, 3.391], [3.449, 8.359, 6.014], [0.82, 2.138, 5.62], [8.878, 4.319, 5.864], [7.71, 8.079, 7.934], [3.766, 2.154, 5.468], [9.131, 7.255, 5.807], [7.502, 3.355, 1.348]], "Si": [[9.08, 3.555, 1.651], [8.842, 4.238, 7.486], [3.931, 3.223, 6.619], [8.33, 3.395, 4.622], [8.658, 9.86, 3.234], [1.312, 2.414, 0.035], [0.291, 1.988, 2.875], [1.401, 7.388, 8.666], [3.355, 8.388, 1.535], [4.721, 5.943, 0.037], [5.48, 1.131, 8.106], [9.026, 7.28, 7.399], [2.486, 4.622, 8.576], [7.016, 7.723, 9.363], [9.297, 6.125, 9.96], [1.081, 5.222, 0.838], [8.284, 7.882, 4.561], [3.569, 8.347, 4.354], [7.778, 0.504, 5.994], [3.054, 9.381, 7.221]], "Ta": [[3.321, 0.84, 2.279], [0.338, 1.419, 7.28], [5.839, 4.952, 7.803], [5.786, 5.611, 4.796], [5.85, 3.523, 2.378], [6.168, 0.214, 0.997]], "Ti": [[2.346, 1.173, 4.941], [2.656, 0.145, 9.571], [3.693, 5.827, 2.606]]}}, "structure_relaxed_by_dft": {"cubic_cell_side_angstrom": 10.252, "positions_angstrom": {"N": [[9.596, 5.023, 0.94], [9.124, 5.742, 8.263], [2.438, 8.666, 8.652], [4.033, 0.226, 8.06], [4.544, 6.918, 4.066], [1.588, 4.116, 9.888], [1.98, 1.906, 3.195], [9.444, 3.254, 3.328], [7.754, 0.129, 1.884], [3.345, 10.034, 4.038], [4.63, 4.732, 6.293], [5.125, 1.703, 2.051], [3.681, 6.96, 0.765], [5.054, 4.926, 1.333], [6.867, 4.074, 4.021], [6.012, 6.332, 9.237], [7.821, 9.612, 4.739], [0.07, 2.411, 1.194], [2.53, 9.712, 1.046], [1.166, 1.256, 9.029]], "O": [[2.778, 1.885, 0.544], [9.842, 3.035, 7.915], [5.031, 2.717, 7.747], [2.697, 7.809, 2.953], [6.21, 8.895, 10.054], [4.437, 4.398, 3.633], [6.146, 1.221, 9.564], [6.715, 5.98, 6.59], [4.795, 9.305, 1.939], [9.133, 8.274, 3.209], [9.039, 0.344, 7.0], [8.294, 7.311, 0.08], [0.725, 6.7, 10.146], [7.381, 3.736, 7.982], [1.901, 5.264, 2.178], [7.984, 1.978, 5.269], [1.805, 0.044, 6.539], [6.448, 0.597, 6.908], [0.028, 8.022, 8.038], [2.537, 3.501, 7.434], [1.935, 6.058, 7.979], [4.039, 4.935, 9.058], [7.159, 6.846, 4.243], [9.995, 0.541, 3.371], [3.422, 8.321, 6.007], [0.795, 2.118, 5.619], [8.905, 4.354, 5.856], [7.665, 8.083, 7.938], [3.763, 2.15, 5.484], [9.151, 7.366, 5.823], [7.487, 3.357, 1.39]], "Si": [[9.075, 3.552, 1.656], [8.853, 4.224, 7.471], [3.933, 3.248, 6.608], [8.336, 3.43, 4.62], [8.668, 9.866, 3.188], [1.306, 2.435, 0.019], [0.303, 1.99, 2.875], [1.368, 7.41, 8.681], [3.435, 8.39, 1.551], [4.737, 5.917, 0.023], [5.469, 1.12, 8.092], [8.978, 7.285, 7.407], [2.477, 4.651, 8.563], [7.005, 7.71, 9.383], [9.286, 6.124, 9.957], [1.061, 5.214, 0.845], [8.273, 7.931, 4.569], [3.583, 8.336, 4.342], [7.756, 0.534, 5.959], [3.04, 9.366, 7.208]], "Ta": [[3.349, 0.847, 2.269], [0.311, 1.386, 7.247], [5.885, 4.884, 7.823], [5.792, 5.594, 4.835], [5.817, 3.519, 2.389], [6.186, 0.192, 0.993]], "Ti": [[2.342, 1.171, 4.936], [2.646, 0.182, 9.55], [3.688, 5.835, 2.61]]}}, "run_times": ["a learned potential's quench at 7 K/ps in LAMMPS, 4 melts to a run, 4 runs (399 to 402 atoms): 3,301 to 3,812 s each on 4 vCPUs (AMD EPYC).", "a learned potential's quench of 6 small cells in LAMMPS (77 atoms): 192 s on 4 vCPUs (AMD EPYC).", "r²SCAN relaxation, 6 runs (77 to 80 atoms): 28 to 45 s each on 16 vCPUs (AMD EPYC, Intel Xeon).", "r²SCAN single point, 6 runs (77 to 80 atoms): 5 to 16 s each on 16 vCPUs (AMD EPYC, Intel Xeon).", "HSE06 single point, 6 runs (77 to 80 atoms): 14 to 30 s each on 16 vCPUs (AMD EPYC, Intel Xeon)."]}